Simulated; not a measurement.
{"series": "Local modes of H_i in rhombohedral LaAlO₃, by charge", "what_changes": "the charge", "about": "These values are gathered from the members' own records, and the series may have further members that aren't given here. A pair of members is compared in the methods that have both. The methods disagree on it if two put it in opposite orders, each by more than any stated margin, and it's otherwise too close to tell if one is within that margin. Signs are counted likewise. A percentage is null where the mean size is within the margin. Agreement between methods doesn't show that they're right.", "quantities": [{"quantity": "the harmonic wavenumber of the highest local vibrational mode of the defect's light atoms and their neighbours, in cm⁻¹", "methods_and_checks": ["Plane-wave PAW DFT in VASP, by finite displacements, in cells of 64 to 224 sites. Each method relaxes the defect itself, on one fixed lattice. A mode counts as local only outside the host's phonon bands, so a defect with none may still vibrate faster than one whose mode lies in a gap between them. Another method's value is for the mode that is highest in r²SCAN, though it may not be that method's own highest. It's r²SCAN's value times their ratio, which may be from a smaller cell or fewer k-points. A small v is a vacancy. For modes of H, r²SCAN passed a check against 43 measured lines, mostly stretches, in Si, Ge, III–V and II–VI compounds and oxides. Taking the anharmonic fundamental where one is given, it was 3.3% off on average and 12% at worst, and its changes between defects in one host were 15% off, with the right sign in all 61 that were over 3%. Ten of those stretches have only a harmonic value, which was 5% too high on average. With the same anharmonic shifts, HSE06 was about 4% off (mostly too high), PBEsol 6% (mostly too low) and RPBE 3%."], "members": [{"member": "-1", "note": "In r²SCAN it lies 168% above the host's phonon bands. The light atom with the largest share is H (99%), which is nearest to La at 1.94 Å and La at 1.94 Å.", "r²SCAN": 2053.0, "HSE06": 2063.0, "PBEsol": 1992.0, "RPBE": 2023.0}, {"member": "+1", "note": "In r²SCAN it lies 329% above the host's phonon bands. The light atom with the largest share is H (94%), which is nearest to O at 0.98 Å and La at 2.37 Å.", "r²SCAN": 3289.0, "HSE06": 3418.0, "PBEsol": 3008.0, "RPBE": 3214.0}], "agreement": {"margin": 10.0, "all methods": {"on_each_member's_sign": {"agree": 2, "disagree": 0}, "on_each_pair's_order": {"agree": 1, "disagree": 0}}, "HSE06 against r²SCAN": {"on_each_member's_sign": {"agree": 2, "disagree": 0}, "on_each_pair's_order": {"agree": 1, "disagree": 0}, "mean_difference": 69.5, "mean_absolute_difference_as_percent_of_the_mean_size": 2.6, "mean_absolute_difference_in_changes_between_members_as_percent_of_their_mean_size": 9.6}, "PBEsol against r²SCAN": {"on_each_member's_sign": {"agree": 2, "disagree": 0}, "on_each_pair's_order": {"agree": 1, "disagree": 0}, "mean_difference": -171.0, "mean_absolute_difference_as_percent_of_the_mean_size": 6.4, "mean_absolute_difference_in_changes_between_members_as_percent_of_their_mean_size": 17.8}, "RPBE against r²SCAN": {"on_each_member's_sign": {"agree": 2, "disagree": 0}, "on_each_pair's_order": {"agree": 1, "disagree": 0}, "mean_difference": -52.5, "mean_absolute_difference_as_percent_of_the_mean_size": 2.0, "mean_absolute_difference_in_changes_between_members_as_percent_of_their_mean_size": 3.6}}}]}